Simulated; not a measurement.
{"material": "amorphous Al₄₈Si₄₀Sc₆Ti₆ oxynitride with 30% N", "family": "silicate, aluminate and oxynitride glasses", "design": {"Al": 48, "Mg": 0, "Sr": 0, "La": 0, "Y": 0, "Sc": 6, "Ta": 0, "Ti": 6, "nitrogen": 30}, "nominal_atomic_percent": {"Al": 19.17, "Si": 15.97, "Sc": 2.4, "Ti": 2.4, "O": 42.05, "N": 18.02}, "method": "One small cell of this glass, which a learned potential quenched from the melt. r²SCAN in the DFT code relaxed the atoms without spin, in a cell whose volume the potential had set, and HSE06 was run on the result. A gap lies between a cell's highest filled and lowest empty levels at Γ, so tail and defect states count. The formation energy is from the elements' crystals and O₂ and N₂ molecules, with no correction. The quench is many orders of magnitude faster than any real melt's, and the glass has no hydrogen or pores, so a deposited film may be denser or lighter. This composition may crystallise, unmix or lose nitrogen when it is really melted.", "check_against_measurements": "None of these values has been checked against measurements.", "atoms_in_the_cell": {"Al": 16, "N": 14, "O": 34, "Sc": 2, "Si": 12, "Ti": 2}, "shows_crystalline_order": false, "formation_energy_ev_per_atom": -2.497, "r2scan_gap_ev": 2.865, "hse06_gap_ev": 3.88, "relaxation": {"converged": true, "steps": 6, "energy_change_ev": -0.148, "largest_force_left_ev_per_angstrom": 0.053}, "structure_from_the_learned_potential": {"cubic_cell_side_angstrom": 9.857, "positions_angstrom": {"Al": [[6.7, 7.416, 4.762], [5.929, 3.339, 1.222], [8.368, 6.49, 7.32], [0.254, 1.071, 7.323], [6.992, 8.505, 2.033], [3.832, 6.845, 8.512], [1.867, 2.419, 4.687], [2.003, 5.106, 3.413], [8.824, 8.21, 0.173], [9.103, 5.444, 4.636], [1.519, 9.469, 2.27], [8.637, 0.015, 4.425], [6.291, 5.664, 9.644], [0.461, 3.511, 9.628], [4.303, 0.57, 1.529], [0.116, 2.278, 2.676]], "N": [[1.574, 9.8, 8.124], [7.826, 7.073, 1.162], [2.217, 7.088, 9.453], [3.981, 0.169, 6.049], [1.789, 3.935, 6.003], [3.499, 5.717, 7.119], [0.052, 5.154, 0.611], [2.876, 9.459, 0.918], [0.944, 6.207, 4.432], [8.865, 3.838, 5.548], [0.17, 5.635, 7.354], [1.846, 8.123, 5.928], [2.234, 4.04, 9.712], [8.738, 0.261, 6.254]], "O": [[3.616, 2.507, 4.899], [5.636, 4.299, 5.43], [5.074, 4.264, 9.79], [5.829, 7.989, 6.091], [1.15, 3.557, 3.355], [6.295, 9.845, 7.777], [4.928, 6.74, 0.047], [8.5, 5.087, 3.045], [8.444, 8.177, 8.237], [5.766, 6.414, 3.644], [8.072, 9.625, 1.088], [6.113, 1.438, 5.056], [0.155, 8.881, 3.709], [3.58, 5.025, 4.138], [8.114, 6.667, 5.524], [4.266, 2.203, 0.751], [0.145, 2.849, 7.954], [6.856, 1.953, 0.785], [1.435, 1.189, 3.047], [8.594, 1.613, 3.551], [3.928, 2.932, 7.873], [4.055, 8.485, 8.029], [1.461, 1.108, 5.9], [0.531, 8.83, 0.693], [5.756, 3.766, 2.944], [5.381, 8.958, 1.616], [7.351, 8.743, 3.759], [2.417, 8.173, 3.176], [8.562, 0.847, 8.731], [9.54, 2.194, 0.882], [7.059, 5.814, 8.149], [2.486, 5.824, 1.875], [7.268, 4.566, 0.844], [4.277, 0.75, 3.246]], "Sc": [[7.264, 2.96, 4.628], [3.796, 7.59, 1.564]], "Si": [[1.711, 5.622, 0.42], [0.211, 4.011, 6.7], [5.078, 9.093, 6.959], [7.875, 9.648, 7.581], [2.366, 9.636, 6.572], [1.903, 8.853, 9.515], [4.565, 1.158, 4.754], [5.18, 4.921, 3.984], [8.203, 1.248, 0.435], [8.467, 5.519, 1.479], [1.306, 7.87, 4.351], [3.755, 3.323, 9.447]], "Ti": [[1.771, 6.157, 6.437], [3.726, 3.999, 6.366]]}}, "structure_relaxed_by_dft": {"cubic_cell_side_angstrom": 9.857, "positions_angstrom": {"Al": [[6.7, 7.409, 4.773], [5.91, 3.346, 1.225], [8.358, 6.489, 7.308], [0.261, 1.061, 7.311], [6.983, 8.488, 2.058], [3.821, 6.84, 8.507], [1.897, 2.462, 4.719], [2.011, 5.107, 3.413], [8.807, 8.229, 0.184], [9.114, 5.426, 4.626], [1.52, 9.452, 2.27], [8.639, 0.021, 4.429], [6.266, 5.64, 9.599], [0.468, 3.516, 9.624], [4.317, 0.555, 1.534], [0.135, 2.274, 2.685]], "N": [[1.583, 9.806, 8.111], [7.853, 7.084, 1.195], [2.227, 7.089, 9.464], [3.98, 0.154, 6.03], [1.807, 3.957, 5.992], [3.498, 5.692, 7.134], [0.031, 5.153, 0.59], [2.886, 9.448, 0.913], [0.938, 6.207, 4.419], [8.875, 3.835, 5.57], [0.178, 5.649, 7.334], [1.837, 8.115, 5.922], [2.23, 4.037, 9.731], [8.734, 0.263, 6.265]], "O": [[3.64, 2.516, 4.912], [5.665, 4.312, 5.41], [5.055, 4.248, 9.781], [5.849, 7.983, 6.117], [1.165, 3.549, 3.367], [6.278, 0.005, 7.783], [4.922, 6.725, 0.034], [8.495, 5.039, 3.04], [8.411, 8.187, 8.257], [5.803, 6.403, 3.635], [8.066, 9.636, 1.107], [6.131, 1.451, 5.079], [0.16, 8.898, 3.714], [3.594, 5.063, 4.116], [8.121, 6.657, 5.514], [4.251, 2.185, 0.756], [0.172, 2.845, 7.952], [6.839, 1.957, 0.802], [1.448, 1.185, 2.997], [8.605, 1.616, 3.552], [3.903, 2.896, 7.888], [4.052, 8.479, 8.027], [1.458, 1.11, 5.887], [0.536, 8.824, 0.667], [5.747, 3.77, 2.937], [5.38, 8.932, 1.596], [7.337, 8.755, 3.779], [2.421, 8.173, 3.167], [8.554, 0.86, 8.747], [9.525, 2.214, 0.887], [7.059, 5.784, 8.121], [2.448, 5.838, 1.87], [7.238, 4.591, 0.844], [4.324, 0.744, 3.248]], "Sc": [[7.235, 2.988, 4.654], [3.767, 7.589, 1.531]], "Si": [[1.698, 5.617, 0.424], [0.226, 4.026, 6.714], [5.075, 9.097, 6.954], [7.861, 9.668, 7.591], [2.364, 9.635, 6.552], [1.907, 8.847, 9.501], [4.574, 1.175, 4.761], [5.186, 4.925, 3.976], [8.19, 1.259, 0.448], [8.452, 5.517, 1.484], [1.306, 7.87, 4.344], [3.743, 3.299, 9.457]], "Ti": [[1.764, 6.156, 6.412], [3.761, 4.009, 6.416]]}}, "run_times": ["a learned potential's quench at 7 K/ps in LAMMPS, 4 melts to a run, 4 runs (398 to 401 atoms): 3,874 to 4,822 s each on 4 vCPUs (AMD EPYC).", "a learned potential's quench of 6 small cells in LAMMPS (80 atoms): 487 s on 4 vCPUs (AMD EPYC).", "r²SCAN relaxation, 6 runs (78 to 80 atoms): 41 to 81 s each on 16 vCPUs (AMD EPYC, Intel Xeon).", "r²SCAN single point, 6 runs (78 to 80 atoms): 5 to 22 s each on 16 vCPUs (AMD EPYC, Intel Xeon).", "HSE06 single point, 6 runs (78 to 80 atoms): 16 to 35 s each on 16 vCPUs (AMD EPYC, Intel Xeon)."]}